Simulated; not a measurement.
{"formula": "LaPd5InP2", "space_group": "P4/mmm", "property": "orbital make-up of the electronic states", "method": {"name": "r²SCAN, with Löwdin's projections of the states", "program": "our DFT code", "known_error": "In our tests on 61 crystals, our DFT code and VASP agreed within 0.05 eV on a centre and 1 point on a share nine times in ten, but another choice of orbitals often changes a share by 10 to 60% of itself, and typically moves a centre by 0.1 eV, or by 0.3 for an early metal's d and 0.7 for a metal's p."}, "notes": ["Our DFT code projects the states on free atoms' orbitals, made orthogonal by Löwdin's method, and our own script averages over energy, so counts and shares are approximate.", "A shell's centre is the mean energy of the middle 80% of its filled states, over all its element's atoms, and its marks are the means around their 10% and 90% points. Its count includes its share of the bonds, so a formally empty shell has one too.", "Energies are from the Fermi level, and states are counted down to −12 eV, or −17 for La 5d, In 5s, In 5p and P 3p. A shell may have gaps between its marks, so its centre is a mean and needn't be a level. Weight in a distant band can pull a mark far out, and the centre too.", "Densities of states are of both spins, and are converged to about 5%, except beside narrow peaks and in dips. Those at the Fermi level are averaged over about 0.1 eV, so beside a steep edge they take in its tail.", "The rest of the states lies in shells that aren't named, such as most elements' outer s, or in no orbital, as between the atoms. Most metals' empty p shells aren't projected on, so their neighbours' counts and shares take in part of that weight.", "The d shell of La is wide enough to take in part of the neighbours' states, so its weight in the filled states and at the Fermi level can be too high.", "The f shell of La is empty in the free atom, so its count is mixed in from other states, and its weight in the filled states and at the Fermi level depends much on the projection.", "These states are calculated without spin–orbit coupling, which would split In 5p."], "values": {"filled_shells": {"La 5d": {"electrons_per_atom": 2.1, "centre_eV": -3.62, "lower_mark_eV": null, "upper_mark_eV": -0.6}, "La 4f": {"electrons_per_atom": 0.2, "centre_eV": -2.75, "lower_mark_eV": -5.8, "upper_mark_eV": -0.5}, "Pd 4d": {"electrons_per_atom": 9.3, "centre_eV": -3.37, "lower_mark_eV": -5.4, "upper_mark_eV": -1.6}, "In 5s": {"electrons_per_atom": 1.2, "centre_eV": -6.27, "lower_mark_eV": -7.9, "upper_mark_eV": -1.6}, "In 5p": {"electrons_per_atom": 2.0, "centre_eV": -3.65, "lower_mark_eV": -6.0, "upper_mark_eV": -0.6}, "P 3p": {"electrons_per_atom": 3.5, "centre_eV": -4.7, "lower_mark_eV": -7.2, "upper_mark_eV": -1.1}}, "states_at_the_fermi_level_per_eV_per_atom": 0.44, "mean_states_per_eV_per_atom_in_ranges_from_the_fermi_level": {"−1.5 to 0 eV": 0.45, "−0.3 to 0 eV": 0.4, "0 to 0.3 eV": 0.39, "0 to 1.5 eV": 0.37}, "shares_at_the_fermi_level_percent": {"Pd 4d": 42, "In 5p": 16, "P 3p": 12, "La 5d": 12, "La 4f": 2, "In 5s": 1, "the rest": 14}, "states_at_the_fermi_level_per_eV_per_atom_of_its_element": {"La 5d": 0.47, "La 4f": 0.061, "Pd 4d": 0.33, "In 5s": 0.058, "In 5p": 0.64, "P 3p": 0.24}}, "structure": {"cell": {"a": 4.185, "c": 8.65}, "sites": [["La", "1a", 0, 0, 0], ["Pd", "1d", 0.5, 0.5, 0.5], ["Pd", "4i", 0, 0.5, 0.2764], ["In", "1b", 0, 0, 0.5], ["P", "2h", 0.5, 0.5, 0.1347]], "relaxed_in": "r²SCAN", "starting_structure": "a guess, made by putting other elements into another crystal's structure, and relaxing or resizing it with learned potentials"}, "ground_state": {"method": "r²SCAN", "program": "our DFT code", "energy_above_hull_meV_per_atom": 20, "magnetic_order": "none"}, "notes_on_the_results": {"notes": ["Part of La 5d lies far down, among the s bands, which pull its lower mark down to −9.3 eV, so that isn't given as a value.", "Within 1.5 eV of the Fermi level the density of states, per eV and atom and averaged over about 0.1 eV, is highest (0.92) at the lower end of that range. Within 1.5 eV of the Fermi level it is lowest (0.25) at +1.40 eV."]}, "run_times": {"this_property": ["Our DFT code, r²SCAN single point with density of states (9 atoms, 324 k-points, 2,048-point k-mesh for the density of states): 17 s on 16 vCPUs (AMD EPYC)."]}}